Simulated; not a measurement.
{"formula": "Cs2PS5", "space_group": "P-1", "property": "Bader charges", "method": {"name": "r²SCAN+rVV10, with Bader's analysis of the density", "program": "our DFT code", "known_error": "In our tests on over 100 crystals, our DFT code's and VASP's mean charges of an element differed by 0.01 e in the median, and by about 0.3 e at most, in perchlorates, where our DFT code's match a calculation with all the electrons."}, "notes": ["Sites are numbered by element in the order of the structure's list, and are given only where an element's atoms differ by 0.05 e or more.", "A Bader charge is not an oxidation state: in a salt it's usually smaller, and in an alloy it also counts how the atoms share the space.", "Our own script averages the atoms' charges, and gives any maximum of the density on a bond between two like atoms of a non-metal or metalloid to those atoms.", "The remaining notes are on the crystal's structure and ground state.", "The gap in r²SCAN+rVV10 is typically 20 to 30% too narrow, by our tests."], "values": {"mean_charges_e": {"Cs": 0.83, "P": 1.65, "S": -0.66}, "charges_of_unlike_sites_e": {"S1": -0.96, "S2": -0.98, "S3": -0.97, "S4": -0.07, "S5": -0.33}, "mean_basin_volumes_Å3": {"Cs": 38.2, "P": 10.4, "S": 31.5}}, "structure": {"cell": {"a": 7.073, "b": 7.157, "c": 9.692, "alpha": 87.45, "beta": 87.64, "gamma": 86.48}, "sites": [["Cs", "2i", 0.1903, 0.3472, 0.3553], ["Cs", "2i", 0.2268, 0.7812, 0.9717], ["P", "2i", 0.2529, 0.2857, 0.7755], ["S", "2i", 0.0292, 0.1664, 0.7042], ["S", "2i", 0.2669, 0.28, 0.984], ["S", "2i", 0.311, 0.5269, 0.6751], ["S", "2i", 0.4152, 0.8966, 0.4575], ["S", "2i", 0.4947, 0.908, 0.2554]], "relaxed_in": "r²SCAN+rVV10", "starting_structure": "a guess, made by putting other elements into another crystal's structure, and relaxing or resizing it with learned potentials"}, "ground_state": {"method": "r²SCAN+rVV10", "program": "our DFT code", "energy_above_hull_meV_per_atom": 0, "magnetic_order": "none"}, "run_times": {"this_property": ["Our DFT code, r²SCAN+rVV10 single point with Bader charges (16 atoms, 90 k-points): 11 s on 16 vCPUs (AMD EPYC)."]}}